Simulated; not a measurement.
{"material": "F-43m BP(110) on Pnma GdScO₃(100)", "family": "junctions of semiconductors and insulators", "design": {"substrate": "GdScO3", "film": "BP", "fit": 1}, "method": "One abrupt interface between two stoichiometric slabs in vacuum, at 0 K, with the film strained to the substrate. Indices are on the axes of each space group's standard setting. Each crystal was relaxed beforehand in r²SCAN+rVV10 in VASP. The learned potential PET-MAD ranked its faces and endings, and with D3 chose the arrangement, and but for magnetic metals and some other magnets set the film's thinning and inner displacements and each slab's far face, which DFT holds as they are. r²SCAN+rVV10 in our DFT code (PAW, 480 eV, dipole correction) relaxed up to 6 Å on each side of the interface, and the same atoms of each slab alone, for up to three pairs of endings. The values are those of the pair with the highest work of separation less the cost of its two cuts, which is the potential's less what the bare slabs gain in DFT. Band edges are those of the unstrained bulk crystals in HSE06, plus any spin–orbit shift from r²SCAN in VASP, lined up by the atoms' potentials in each slab's middle, and followed to the interface along any field there.", "check_against_measurements": {"summary": "The valence offsets were compared with published measurements on 103 pairs, whatever face was measured, and the conduction offsets on 40, many of them derived from measured gaps. They were 0.91 and 0.93 eV off (root mean square). Half of the valence offsets were within 0.38 eV, but 19 missed by over 1 eV, and the worst by 3.9 eV. Sorted afterwards, those with a face that is said to be made neutral by a partly filled plane, or with a warning of a field, did no better than predicting no change, and those with a gap of over 6 eV were about 1.2 eV off. The work and the dipole are unchecked. About a fifth of the library was added after this comparison: most of its magnets, ordered alloys and semimetals, every crystal of over 24 atoms, and those with Pr, Nd or a noble gas.", "properties": {"valence offset": {"bar": "missed, with a mean error in a change of 0.92 eV, against a bar of 0.35 and 1.76 for predicting no change", "least_change_taken_as_resolved": "0.95 eV"}, "conduction offset": {"bar": "missed, with a mean error in a change of 0.70 eV, against a bar of 0.35 and 1.42 for predicting no change", "least_change_taken_as_resolved": "0.95 eV"}}}, "known_limit": "Where our DFT code holds a lanthanide's 4f shell in the core, it uses pslibrary's PAW files with an added f projector. That projector was set by agreement with VASP, so a repeat in VASP isn't wholly independent. Our DFT code often warns that a k-mesh, which is shifted off Γ, lacks the crystal's symmetry. For 107 bulk crystals with that warning, the HSE06 gaps were within 0.1 eV of VASP's. Its effect on the slabs is untested.", "warnings": ["The 4f electrons of Gd are held in the core, as for a trivalent atom, by pslibrary's PAW files with an added f projector that was set by agreement with VASP.", "Nothing tests how far the two crystals would react in time, or whether this interface could be grown. Other faces, endings or oxygen contents can give very different values."], "caution": "Some of these results are doubtful; see the notes after them.", "substrate": {"formula": "GdScO3", "space_group": "Pnma", "lattice_lengths_A": [5.74, 7.91, 5.451], "face": "(100)", "cells_in_the_ending": 1, "outer_planes_before_relaxing": "O₂, GdO at 0.8 Å, Sc₂O at 1.2 Å, Gd at 1.5 Å", "on_the_relaxed_bare_face": "each element's outermost atom lies at a depth of 0.0 Å for O, 0.7 Å for Gd and 0.9 Å for Sc", "hse06_gap_eV": 6.28, "r2scan_rvv10_gap_without_spin_orbit_coupling_eV": 5.03, "spin_orbit_coupling_included": true, "bare_ionisation_energy_eV": 7.05, "bare_electron_affinity_eV": 0.76}, "film": {"formula": "BP", "space_group": "F-43m", "lattice_lengths_A": [4.527, 4.527, 4.527], "face": "(110)", "cells_in_the_ending": 1, "outer_planes_before_relaxing": "BP, BP at 1.6 Å", "on_the_relaxed_bare_face": "each element's outermost atom lies at a depth of 0.0 Å for P and 0.5 Å for B", "note": "The lattice lengths are the unstrained crystal's, and the bare levels the strained film's.", "hse06_gap_eV": 1.95, "r2scan_rvv10_gap_without_spin_orbit_coupling_eV": 1.38, "spin_orbit_coupling_included": false, "bare_ionisation_energy_eV": 6.06, "bare_electron_affinity_eV": 4.11}, "fit": "3 cells of BP(110) on 1 of GdScO₃(100), with [1-1-2] along [001], in 43.1 Å² and 154 atoms; the film is strained by +0.9% and −1.7% in the plane and +0.3% along its normal", "values": {"valence_offset_eV": 3.09, "conduction_offset_eV": -1.24, "work_of_separation_J_per_m2": 1.75, "shortest_distance_across_A": 1.46, "interface_dipole_eV": 2.1, "alignment": "straddling (type I), with the lower conduction edge in BP and the higher valence edge in BP"}, "standard_errors": {}, "definitions": {"valence_offset_eV": "The film's valence edge less the substrate's.", "conduction_offset_eV": "The film's conduction edge less the substrate's.", "work_of_separation_J_per_m2": "The energy to part the interface into two relaxed slabs, with the film still strained.", "shortest_distance_across_A": "The shortest distance between an atom of the substrate and one of the film.", "interface_dipole_eV": "How far joining raises the film's levels against the substrate's, from where a common vacuum level puts them."}, "search": ["the learned potential PET-MAD, with D3's dispersion, relaxed 32 placings, and has a work of separation of 1.83 J/m² for this one", "GdScO₃ ends, before relaxing and in one cell of its face, in O₂, GdO at 0.8 Å, Sc₂O at 1.2 Å, Gd at 1.5 Å", "BP ends, before relaxing and in one cell of its face, in BP, BP at 1.6 Å", "the potential has no spin, and was given Y in place of Gd"], "other_endings": [], "bonding": "shortest distance across 1.46 Å (B–O, the film's atom first); contacts within 1.17 times their covalent radii and 0.7 Å of both atoms' shortest: B–O 4.6 per nm² at 1.46–1.49 Å, P–Sc 4.6 per nm² at 2.66–2.72 Å, P–Gd 2.3 per nm² at 2.76 Å", "structure": {"cell_A": [[5.451, 0.0, 0.0], [0.0, 7.91, 0.0], [0.0, 0.0, 56.0]], "symbols": "O O Gd O Sc Sc O Gd O O O O Gd O Sc Sc O Gd O O O O Gd O Sc Sc O Gd O O O O Gd O Sc Sc O Gd O O O O Gd O Sc Sc O Gd O O O O Gd O Sc Sc O Gd O O O O Gd O Sc Sc O Gd O O B P B P B P B P B P B P B P B P B P B P B P B P B P B P B P B P B P B P B P B P B P B P B P B P B P B P B P B P B P B P B P B P B P B P B P B P B P B P B P B P B P B P", "substrate_atoms": 70, "positions_from_the_learned_potential_A": [[3.46, 3.82, 7.33], [3.46, 0.14, 7.33], [2.82, 5.93, 8.01], [0.58, 1.98, 7.78], [5.28, 0.12, 8.19], [5.28, 3.84, 8.18], [4.93, 5.93, 8.35], [2.66, 1.98, 8.33], [1.58, 4.5, 9.28], [1.58, 7.36, 9.28], [4.43, 3.44, 9.93], [4.43, 0.51, 9.93], [0.15, 5.93, 10.6], [2.0, 1.98, 10.6], [2.69, 0.02, 10.95], [2.69, 3.94, 10.95], [3.4, 5.93, 11.2], [5.34, 1.98, 11.34], [1.07, 4.5, 12.11], [1.07, 7.37, 12.11], [3.77, 3.44, 12.7], [3.77, 0.51, 12.7], [2.63, 5.93, 13.45], [0.68, 1.98, 13.51], [0.0, 0.0, 13.81], [0.0, 3.95, 13.81], [4.77, 5.93, 14.11], [2.83, 1.98, 14.17], [1.68, 4.47, 14.93], [1.68, 7.4, 14.93], [4.41, 3.44, 15.57], [4.41, 0.51, 15.57], [0.1, 5.93, 16.32], [2.05, 1.98, 16.38], [2.73, 0.0, 16.68], [2.73, 3.95, 16.68], [3.41, 5.93, 16.98], [5.35, 1.98, 17.04], [1.04, 4.47, 17.8], [1.04, 7.4, 17.8], [3.77, 3.44, 18.44], [3.77, 0.51, 18.44], [2.63, 5.93, 19.19], [0.68, 1.98, 19.25], [0.0, 0.0, 19.55], [0.0, 3.95, 19.55], [4.77, 5.93, 19.85], [2.83, 1.98, 19.91], [1.68, 4.47, 20.67], [1.68, 7.4, 20.67], [4.41, 3.51, 21.32], [4.41, 0.62, 21.19], [0.03, 5.83, 22.14], [2.11, 1.95, 22.16], [2.82, 7.88, 22.32], [2.71, 3.97, 22.37], [3.32, 5.91, 22.61], [5.41, 2.07, 22.67], [0.94, 4.22, 23.34], [1.61, 7.65, 24.01], [3.63, 3.58, 24.27], [4.14, 0.63, 23.78], [2.89, 5.93, 24.95], [0.52, 2.06, 25.04], [5.4, 7.88, 25.23], [0.04, 4.07, 25.18], [5.04, 6.0, 24.66], [2.67, 1.72, 25.03], [1.63, 4.76, 26.33], [3.54, 7.74, 26.27], [1.81, 2.83, 48.19], [0.13, 2.05, 48.67], [4.74, 2.71, 46.93], [2.94, 2.02, 46.91], [2.01, 2.71, 45.3], [0.19, 2.04, 45.31], [4.74, 2.7, 43.7], [2.91, 2.04, 43.7], [2.01, 2.7, 42.1], [0.19, 2.04, 42.1], [4.74, 2.7, 40.49], [2.91, 2.04, 40.49], [2.01, 2.7, 38.89], [0.19, 2.04, 38.89], [4.74, 2.7, 37.28], [2.91, 2.04, 37.28], [2.01, 2.7, 35.68], [0.19, 2.04, 35.67], [4.74, 2.7, 34.07], [2.91, 2.04, 34.07], [2.02, 2.7, 32.48], [0.2, 2.03, 32.48], [4.74, 2.7, 30.88], [2.92, 2.04, 30.89], [2.01, 2.74, 29.31], [0.23, 2.0, 29.28], [4.57, 2.84, 28.01], [2.91, 2.04, 27.74], [3.62, 5.47, 48.19], [1.95, 4.69, 48.67], [1.11, 5.34, 46.93], [4.75, 4.66, 46.91], [3.83, 5.34, 45.3], [2.0, 4.68, 45.31], [1.1, 5.34, 43.7], [4.73, 4.67, 43.7], [3.83, 5.34, 42.1], [2.0, 4.67, 42.1], [1.1, 5.34, 40.49], [4.73, 4.67, 40.49], [3.83, 5.34, 38.89], [2.0, 4.67, 38.89], [1.1, 5.34, 37.28], [4.73, 4.67, 37.28], [3.83, 5.34, 35.68], [2.0, 4.67, 35.67], [1.1, 5.34, 34.07], [4.73, 4.67, 34.07], [3.83, 5.34, 32.47], [2.0, 4.67, 32.46], [1.09, 5.35, 30.86], [4.72, 4.67, 30.87], [3.8, 5.35, 29.28], [1.98, 4.68, 29.26], [1.1, 5.3, 27.59], [4.66, 4.7, 27.64], [5.44, 0.2, 48.19], [3.77, 7.33, 48.67], [2.93, 0.07, 46.93], [1.12, 7.3, 46.91], [0.2, 0.07, 45.3], [3.82, 7.31, 45.31], [2.92, 0.06, 43.7], [1.1, 7.31, 43.7], [0.19, 0.06, 42.1], [3.82, 7.31, 42.1], [2.92, 0.06, 40.49], [1.1, 7.31, 40.49], [0.19, 0.06, 38.89], [3.82, 7.31, 38.89], [2.92, 0.06, 37.28], [1.1, 7.31, 37.28], [0.19, 0.06, 35.68], [3.82, 7.31, 35.67], [2.92, 0.06, 34.07], [1.1, 7.31, 34.07], [0.2, 0.06, 32.46], [3.83, 7.31, 32.46], [2.93, 0.07, 30.84], [1.1, 7.31, 30.86], [0.22, 0.03, 29.24], [3.85, 7.3, 29.23], [2.96, 0.06, 27.61], [1.1, 7.32, 27.61]], "relaxed_positions_A": [[3.46, 3.82, 7.33], [3.46, 0.14, 7.33], [2.82, 5.93, 8.01], [0.58, 1.98, 7.78], [5.28, 0.12, 8.19], [5.28, 3.84, 8.18], [4.93, 5.93, 8.35], [2.66, 1.98, 8.33], [1.58, 4.5, 9.28], [1.58, 7.36, 9.28], [4.43, 3.44, 9.93], [4.43, 0.51, 9.93], [0.15, 5.93, 10.6], [2.0, 1.98, 10.6], [2.69, 0.02, 10.95], [2.69, 3.94, 10.95], [3.4, 5.93, 11.2], [5.34, 1.98, 11.34], [1.07, 4.5, 12.11], [1.07, 7.37, 12.11], [3.77, 3.44, 12.7], [3.77, 0.51, 12.7], [2.63, 5.93, 13.45], [0.68, 1.98, 13.51], [0.0, 0.0, 13.81], [0.0, 3.95, 13.81], [4.77, 5.93, 14.11], [2.83, 1.98, 14.17], [1.68, 4.47, 14.93], [1.68, 7.4, 14.93], [4.41, 3.44, 15.57], [4.41, 0.51, 15.57], [0.1, 5.93, 16.32], [2.05, 1.98, 16.38], [2.73, 0.0, 16.68], [2.73, 3.95, 16.68], [3.41, 5.93, 16.98], [5.35, 1.98, 17.04], [1.04, 4.47, 17.8], [1.04, 7.4, 17.8], [3.77, 3.44, 18.44], [3.77, 0.51, 18.44], [2.63, 5.93, 19.19], [0.68, 1.98, 19.25], [0.0, 0.0, 19.55], [0.0, 3.95, 19.55], [4.77, 5.93, 19.85], [2.83, 1.98, 19.91], [1.68, 4.47, 20.67], [1.68, 7.4, 20.67], [4.4, 3.47, 21.28], [4.42, 0.58, 21.21], [0.09, 5.93, 22.24], [2.13, 1.96, 22.2], [2.81, 7.88, 22.32], [2.73, 3.97, 22.36], [3.32, 5.91, 22.62], [5.39, 2.06, 22.72], [1.0, 4.24, 23.41], [1.49, 7.61, 23.9], [3.69, 3.55, 24.21], [4.09, 0.56, 23.81], [2.83, 5.93, 24.96], [0.45, 2.02, 25.08], [5.36, 7.87, 25.28], [0.03, 4.06, 25.22], [5.03, 5.98, 24.7], [2.64, 1.76, 25.04], [1.64, 4.68, 26.36], [3.53, 7.74, 26.3], [1.83, 2.79, 48.25], [0.15, 2.02, 48.72], [4.76, 2.67, 46.99], [2.96, 1.99, 46.96], [2.03, 2.67, 45.35], [0.21, 2.0, 45.37], [4.76, 2.66, 43.76], [2.93, 2.0, 43.76], [2.03, 2.66, 42.15], [0.21, 2.0, 42.15], [4.76, 2.66, 40.55], [2.93, 2.0, 40.54], [2.03, 2.66, 38.94], [0.21, 2.0, 38.94], [4.76, 2.66, 37.33], [2.93, 2.0, 37.33], [2.03, 2.66, 35.73], [0.21, 2.0, 35.73], [4.76, 2.66, 34.12], [2.93, 2.0, 34.12], [2.03, 2.66, 32.53], [0.21, 1.98, 32.53], [4.75, 2.66, 30.94], [2.93, 1.98, 30.94], [2.02, 2.69, 29.38], [0.24, 1.95, 29.34], [4.57, 2.78, 28.08], [2.9, 2.0, 27.78], [3.64, 5.43, 48.25], [1.97, 4.65, 48.72], [1.13, 5.3, 46.99], [4.77, 4.62, 46.96], [3.85, 5.3, 45.35], [2.02, 4.64, 45.37], [1.12, 5.3, 43.76], [4.75, 4.63, 43.76], [3.85, 5.3, 42.15], [2.02, 4.63, 42.15], [1.12, 5.3, 40.55], [4.75, 4.63, 40.54], [3.85, 5.3, 38.94], [2.02, 4.63, 38.94], [1.12, 5.3, 37.33], [4.75, 4.63, 37.33], [3.85, 5.3, 35.73], [2.02, 4.63, 35.73], [1.12, 5.3, 34.12], [4.75, 4.63, 34.12], [3.84, 5.29, 32.52], [2.02, 4.63, 32.51], [1.11, 5.3, 30.91], [4.74, 4.63, 30.92], [3.8, 5.3, 29.34], [1.99, 4.63, 29.3], [1.11, 5.22, 27.62], [4.66, 4.64, 27.69], [5.46, 0.16, 48.25], [3.79, 7.29, 48.72], [2.94, 0.03, 46.99], [1.14, 7.26, 46.96], [0.22, 0.03, 45.35], [3.84, 7.27, 45.37], [2.94, 0.03, 43.76], [1.12, 7.27, 43.76], [0.21, 0.03, 42.15], [3.84, 7.27, 42.15], [2.94, 0.03, 40.55], [1.12, 7.27, 40.54], [0.21, 0.03, 38.94], [3.84, 7.27, 38.94], [2.94, 0.03, 37.33], [1.12, 7.27, 37.33], [0.21, 0.03, 35.73], [3.84, 7.27, 35.73], [2.94, 0.03, 34.12], [1.12, 7.27, 34.12], [0.22, 0.02, 32.51], [3.84, 7.26, 32.51], [2.94, 0.01, 30.9], [1.12, 7.26, 30.91], [0.22, -0.02, 29.29], [3.85, 7.25, 29.27], [2.96, 0.03, 27.66], [1.11, 7.26, 27.64]], "largest_force_eV_per_A": 0.066}, "notes_on_the_results": {"warnings": ["The joined cell has rearranged, moving an atom of O in GdScO₃ by 1.9 Å, and another search could end elsewhere."]}, "run_times": ["structure search with the learned potential PET-MAD and D3 (154 atoms): 352 s on 16 vCPUs (AMD EPYC).", "r²SCAN+rVV10 potentials and edges of a bulk crystal in our DFT code (20 atoms): 10 s on 16 vCPUs (AMD EPYC).", "HSE06 band edges of a bulk crystal in our DFT code (20 atoms): 62 s on 60 vCPUs (AMD EPYC).", "r²SCAN+rVV10 potentials and edges of a bulk crystal in our DFT code (2 atoms): 6 s on 16 vCPUs (Intel Xeon).", "HSE06 band edges of a bulk crystal in our DFT code (2 atoms): 7 s on 16 vCPUs (Intel Xeon).", "r²SCAN+rVV10 relaxation of a slab in our DFT code, 2 runs (70 to 154 atoms): 115 to 1,543 s each on 16 vCPUs (AMD EPYC, Intel Xeon).", "r²SCAN+rVV10 single point of a slab in our DFT code, 2 runs (70 to 154 atoms): 70 to 422 s each on 16 vCPUs (AMD EPYC).", "r²SCAN+rVV10 relaxation of a slab in our DFT code (84 atoms): 58 s on 16 vCPUs (AMD EPYC).", "r²SCAN+rVV10 single point of a slab in our DFT code (84 atoms): 24 s on 16 vCPUs (AMD EPYC)."]}